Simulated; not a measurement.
{"material": "Fm-3m ZrN(100) on Pnma AlO₂H(100)", "family": "metals on semiconductors and insulators", "design": {"substrate": "AlO2H", "film": "ZrN", "fit": 1}, "method": "One abrupt interface between two stoichiometric slabs in vacuum, at 0 K, with the film strained to the substrate. Indices are on the axes of each space group's standard setting. Each crystal was relaxed beforehand in r²SCAN+rVV10 in VASP. The learned potential PET-MAD ranked its faces and endings, and with D3 chose the arrangement, and but for magnetic metals and some other magnets set the film's thinning and inner displacements and each slab's far face, which DFT holds as they are. r²SCAN+rVV10 in our DFT code (PAW, 480 eV, dipole correction) relaxed up to 6 Å on each side of the interface, and the same atoms of each slab alone, for up to three pairs of endings. The values are those of the pair with the highest work of separation less the cost of its two cuts, which is the potential's less what the bare slabs gain in DFT. Band edges are those of the unstrained bulk crystals in HSE06, plus any spin–orbit shift from r²SCAN in VASP, lined up by the atoms' potentials in each slab's middle, and followed to the interface along any field there.", "check_against_measurements": {"summary": "The barriers were compared with published measurements on 249 pairs, whatever face was measured and with a pair's two barriers related by its measured gap, and were 0.45 eV off for electrons and 0.53 for holes (root mean square), with the largest misses on wide gaps. Their differences between two substrates under one metal beat predicting none, though for electrons only narrowly without the gaps of over 5 eV, but those between two metals on one substrate didn't: they were 0.44 eV off against 0.38, though 70% of those measured at 0.2 eV or more had the right sign. The works were compared with those of 62 pairs, mostly from liquid drops on ceramics or glass and then raised by 28% (the median by which the solid metals' calculated surface energies exceed their liquids' measured surface tensions), and were 0.76 J/m² too high on average, most of all on nitrides, SiC and diamond, and their differences were worse than predicting none (1.04 against 0.54 J/m²). The dipole is unchecked. Where two metals' barriers were calculated to differ by 0.65 eV or more, the measured difference was typically a third of that, so a ranking of metals is the calculation's, and may not hold in real contacts. The 25 electron barriers that were calculated at 0.6 eV or less, with 1.5 eV or more for holes, were 0.5 eV too low on average. About a fifth of the library was added after this comparison: most of its magnets, ordered alloys and semimetals, every crystal of over 24 atoms, and those with Pr, Nd or a noble gas. Eleven electron barriers with those metals, seven of them Cr's, were then 0.77 eV off, or 0.43 without Cr on BN, which was 2.2 eV too low. Three more were stopped unfinished.", "properties": {"electron barrier": {"bar": "missed, with an error in a change of substrate of 0.63 eV, against a bar of 0.40 and 1.31 for predicting no change", "least_change_taken_as_resolved": "0.65 eV"}, "hole barrier": {"bar": "missed, with an error in a change of substrate of 0.80 eV, against a bar of 0.40 and 1.71 for predicting no change", "least_change_taken_as_resolved": "0.8 eV"}}, "failed": {"a barrier's change between two metals on one substrate": "an error of 0.44 eV, against a bar of 0.40 and 0.38 for predicting no change", "work of separation": "an error in a change of 1.04 J/m², against a bar of 0.45 and 0.54 for predicting no change"}}, "known_limit": "Against measurements of liquid metals on crystals with a gap, this method's works of separation did worse than predicting no change. They are those of ideal, clean faces, and can be many times the measured ones, above all on diamond, SiC and nitrides.", "warnings": ["Nothing tests how far the two crystals would react in time, or whether this interface could be grown. Other faces, endings or oxygen contents can give very different values."], "caution": "Some of these results are doubtful; see the notes after them.", "substrate": {"formula": "AlO2H", "space_group": "Pnma", "lattice_lengths_A": [9.377, 2.834, 4.359], "face": "(100)", "cells_in_the_ending": 1, "outer_planes_before_relaxing": "O, H at 0.3 Å, Al at 0.8 Å, O at 1.4 Å", "on_the_relaxed_bare_face": "each element's outermost atom lies at a depth of 0.0 Å for H, 0.4 Å for O and 1.4 Å for Al", "hse06_gap_eV": 7.85, "r2scan_rvv10_gap_without_spin_orbit_coupling_eV": 6.74, "spin_orbit_coupling_included": false, "bare_ionisation_energy_eV": 7.83, "bare_electron_affinity_eV": -0.03}, "film": {"formula": "ZrN", "space_group": "Fm-3m", "lattice_lengths_A": [4.58, 4.58, 4.58], "face": "(100)", "cells_in_the_ending": 1, "outer_planes_before_relaxing": "ZrN, ZrN at 2.3 Å", "on_the_relaxed_bare_face": "each element's outermost atom lies at a depth of 0.0 Å for N and 0.2 Å for Zr", "note": "The lattice lengths are the unstrained crystal's, and the bare levels the strained film's.", "bare_work_function_eV": 2.14}, "fit": "6 cells of ZrN(100) on 5 of AlO₂H(100), with [01-3] along [02-1], in 61.8 Å² and 232 atoms; the film is strained by +0.3% and −2.2% in the plane and +0.5% along its normal", "values": {"electron_barrier_eV": 1.98, "hole_barrier_eV": 5.87, "work_of_separation_J_per_m2": 0.63, "shortest_distance_across_A": 1.69, "interface_dipole_eV": 0.18}, "standard_errors": {}, "definitions": {"electron_barrier_eV": "The substrate's conduction edge less the Fermi level.", "hole_barrier_eV": "The Fermi level less the substrate's valence edge.", "work_of_separation_J_per_m2": "The energy to part the interface into two relaxed slabs, with the film still strained.", "shortest_distance_across_A": "The shortest distance between an atom of the substrate and one of the film.", "interface_dipole_eV": "How far joining raises the film's levels against the substrate's, from where a common vacuum level puts them."}, "search": ["the learned potential PET-MAD, with D3's dispersion, relaxed 32 placings, and has a work of separation of 0.82 J/m² for this one", "AlO₂H ends, before relaxing and in one cell of its face, in O, H at 0.3 Å, Al at 0.8 Å, O at 1.4 Å", "ZrN ends, before relaxing and in one cell of its face, in ZrN, ZrN at 2.3 Å"], "other_endings": [], "bonding": "shortest distance across 1.69 Å (N–H, the film's atom first); contacts within 1.17 times their covalent radii and 0.7 Å of both atoms' shortest: Zr–O 4.9 per nm² at 2.54–2.76 Å", "structure": {"cell_A": [[-5.668, 4.359, 0.0], [-2.834, -8.719, 0.0], [0.0, 0.0, 46.08]], "symbols": "O H Al O O Al H O O H Al O O Al H O O H Al O O Al H O O H Al O O Al H O O H Al O O Al H O O H Al O O Al H O O H Al O O Al H O O H Al O O Al H O O H Al O O Al H O O H Al O O Al H O O H Al O O Al H O O H Al O O Al H O O H Al O O Al H O O H Al O O Al H O O H Al O O Al H O O H Al O O Al H O O H Al O O Al H O O H Al O O Al H O O H Al O O Al H O O H Al O O Al H O Zr N Zr N Zr N Zr N Zr N Zr N Zr N Zr N Zr N Zr N Zr N Zr N Zr N Zr N Zr N Zr N Zr N Zr N Zr N Zr N Zr N Zr N Zr N Zr N Zr N Zr N Zr N Zr N Zr N Zr N Zr N Zr N Zr N Zr N Zr N Zr N", "substrate_atoms": 160, "positions_from_the_learned_potential_A": [[-4.96, -3.8, 7.02], [-4.96, -2.83, 6.99], [-3.54, -0.19, 8.03], [-4.96, -1.32, 8.44], [-3.54, -3.46, 9.47], [-4.96, -2.38, 9.94], [-3.54, -0.37, 10.47], [-3.54, -1.32, 10.79], [-4.96, -3.05, 11.81], [-4.96, -3.99, 12.15], [-3.54, -1.98, 12.65], [-4.96, -0.9, 13.16], [-3.54, -3.08, 14.14], [-4.96, -4.16, 14.65], [-3.54, -1.81, 15.15], [-3.54, -0.87, 15.49], [-4.96, -3.49, 16.5], [-4.96, -2.55, 16.84], [-3.54, -0.2, 17.34], [-4.96, -1.28, 17.85], [-3.54, -3.46, 18.83], [-4.96, -2.38, 19.34], [-3.54, -0.37, 19.84], [-3.54, -1.31, 20.18], [-4.97, -3.05, 21.21], [-4.96, -4.0, 21.51], [-3.54, -1.97, 22.0], [-4.96, -0.91, 22.53], [-3.54, -3.03, 23.51], [-4.92, -4.15, 23.96], [-3.59, -1.65, 24.73], [-3.62, -0.7, 25.03], [-4.96, 0.56, 7.02], [-4.96, 1.53, 6.99], [-6.38, -4.55, 8.03], [-4.96, 3.04, 8.44], [-3.54, 0.9, 9.47], [-4.96, 1.98, 9.94], [-6.38, -4.73, 10.47], [-6.38, -5.68, 10.79], [-4.96, 1.31, 11.81], [-4.96, 0.37, 12.15], [-3.54, 2.38, 12.65], [-4.96, 3.46, 13.16], [-3.54, 1.28, 14.14], [-4.96, 0.2, 14.65], [-3.54, 2.55, 15.15], [-6.38, -5.23, 15.49], [-4.96, 0.87, 16.5], [-4.96, 1.81, 16.84], [-6.38, -4.56, 17.34], [-4.96, 3.08, 17.85], [-3.54, 0.9, 18.83], [-4.96, 1.98, 19.34], [-6.38, -4.73, 19.84], [-6.38, -5.67, 20.18], [-4.96, 1.32, 21.24], [-4.96, 0.38, 21.54], [-3.55, 2.38, 22.04], [-4.96, 3.44, 22.61], [-3.57, 1.3, 23.61], [-5.0, 0.15, 23.98], [-6.29, -5.98, 24.74], [-6.27, -5.03, 25.0], [-2.12, -3.8, 7.02], [-2.12, -2.83, 6.99], [-0.71, -0.19, 8.03], [-2.13, -1.32, 8.44], [-6.38, 0.9, 9.47], [-2.13, -2.38, 9.94], [-0.71, -0.37, 10.47], [-0.71, -1.32, 10.79], [-2.13, -3.05, 11.81], [-2.13, -3.99, 12.15], [-0.71, -1.98, 12.65], [-2.13, -0.9, 13.16], [-6.38, 1.28, 14.14], [-2.13, -4.16, 14.65], [-0.71, -1.81, 15.15], [-0.71, -0.87, 15.49], [-2.13, -3.49, 16.5], [-2.13, -2.55, 16.84], [-0.71, -0.2, 17.34], [-2.13, -1.28, 17.85], [-6.38, 0.9, 18.83], [-2.13, -2.38, 19.34], [-0.71, -0.37, 19.84], [-0.71, -1.31, 20.18], [-2.12, -3.03, 21.21], [-2.13, -3.99, 21.5], [-0.71, -1.98, 22.06], [-2.13, -0.91, 22.58], [-6.37, 1.3, 23.58], [-2.11, -4.17, 23.91], [-0.98, -1.17, 25.6], [-0.79, -0.32, 25.16], [-2.12, 0.56, 7.02], [-2.12, 1.53, 6.99], [-3.54, -4.55, 8.03], [-4.96, -5.68, 8.44], [-3.54, -7.82, 9.47], [-4.96, -6.74, 9.94], [-3.54, -4.73, 10.47], [-3.54, -5.68, 10.79], [-2.13, 1.31, 11.81], [-2.13, 0.37, 12.15], [-3.54, -6.34, 12.65], [-4.96, -5.26, 13.16], [-3.54, -7.44, 14.14], [-2.13, 0.2, 14.65], [-3.54, -6.17, 15.15], [-3.54, -5.23, 15.49], [-2.13, 0.87, 16.5], [-4.96, -6.91, 16.84], [-3.54, -4.56, 17.34], [-4.96, -5.64, 17.85], [-3.54, -7.82, 18.83], [-4.96, -6.74, 19.34], [-3.54, -4.73, 19.84], [-3.54, -5.67, 20.18], [-2.14, 1.31, 21.22], [-2.12, 0.37, 21.52], [-3.54, -6.34, 22.02], [-4.96, -5.27, 22.56], [-3.53, -7.42, 23.51], [-2.14, 0.24, 23.96], [-3.4, -5.53, 25.61], [-3.47, -4.73, 25.05], [-7.79, -3.8, 7.02], [-7.79, -2.83, 6.99], [-6.38, -0.19, 8.03], [-2.13, -5.68, 8.44], [-6.38, -3.46, 9.47], [-7.79, -2.38, 9.94], [-6.38, -0.37, 10.47], [-6.38, -1.32, 10.79], [-7.79, -3.05, 11.81], [-7.79, -3.99, 12.15], [-6.38, -1.98, 12.65], [-2.13, -5.26, 13.16], [-6.38, -3.08, 14.14], [-7.79, -4.16, 14.65], [-6.38, -1.81, 15.15], [-6.38, -0.87, 15.49], [-7.79, -3.49, 16.5], [-7.79, -2.55, 16.84], [-6.38, -0.2, 17.34], [-2.13, -5.64, 17.85], [-6.38, -3.46, 18.83], [-7.79, -2.38, 19.34], [-6.38, -0.37, 19.84], [-6.38, -1.31, 20.18], [-7.78, -3.06, 21.21], [-7.8, -4.0, 21.51], [-6.38, -1.98, 22.0], [-2.13, -5.27, 22.5], [-6.37, -3.05, 23.57], [-7.8, -4.15, 23.99], [-6.42, -1.71, 24.49], [-6.43, -0.78, 24.84], [-7.47, -4.43, 38.88], [-6.76, -2.25, 39.09], [-5.34, -5.15, 36.69], [-7.47, -4.43, 36.72], [-7.47, -4.43, 34.41], [-5.34, 2.11, 34.41], [-5.34, -5.15, 32.11], [-7.47, -4.43, 32.11], [-7.46, -4.42, 29.83], [-5.34, -5.15, 29.77], [-5.39, -5.15, 27.54], [-7.47, -4.42, 27.54], [-6.05, -0.07, 38.88], [-5.34, 2.11, 39.09], [-3.92, -0.8, 36.69], [-6.05, -0.07, 36.72], [-6.05, -0.07, 34.41], [-6.76, -2.25, 34.41], [-3.92, -0.79, 32.11], [-6.05, -0.07, 32.11], [-6.04, -0.08, 29.83], [-3.92, -0.8, 29.77], [-3.9, -0.78, 27.51], [-6.04, -0.04, 27.52], [-1.8, -1.52, 38.88], [-1.09, 0.66, 39.09], [-5.34, 2.11, 36.69], [-1.8, -1.52, 36.72], [-1.8, -1.52, 34.41], [-2.51, -3.7, 34.41], [-5.34, 2.11, 32.11], [-1.8, -1.52, 32.11], [-1.81, -1.52, 29.81], [-5.34, 2.11, 29.82], [-5.33, 2.09, 27.68], [-1.78, -1.55, 27.46], [-3.21, 1.39, 38.88], [-5.34, -5.15, 39.09], [-1.09, 0.66, 36.69], [-3.21, 1.38, 36.72], [-3.22, 1.39, 34.41], [-3.92, -0.79, 34.41], [-1.09, 0.66, 32.11], [-3.22, 1.39, 32.11], [-3.2, 1.38, 29.81], [-1.09, 0.66, 29.79], [-1.07, 0.64, 27.58], [-3.21, 1.39, 27.4], [-3.21, -5.88, 38.88], [-2.5, -3.7, 39.09], [-6.76, -2.25, 36.69], [-3.21, -5.88, 36.72], [-3.22, -5.88, 34.41], [-1.09, 0.66, 34.41], [-6.76, -2.25, 32.11], [-3.22, -5.88, 32.11], [-3.23, -5.88, 29.8], [-6.76, -2.24, 29.79], [-6.74, -2.2, 27.61], [-3.22, -5.9, 27.46], [-4.63, -2.97, 38.88], [-3.92, -0.79, 39.09], [-2.51, -3.7, 36.69], [-4.63, -2.97, 36.72], [-4.63, -2.97, 34.41], [-5.34, -5.15, 34.41], [-2.51, -3.7, 32.11], [-4.63, -2.97, 32.11], [-4.63, -2.97, 29.8], [-2.51, -3.7, 29.79], [-2.53, -3.71, 27.62], [-4.65, -2.96, 27.41]], "relaxed_positions_A": [[-4.96, -3.8, 7.02], [-4.96, -2.83, 6.99], [-3.54, -0.19, 8.03], [-4.96, -1.32, 8.44], [-3.54, -3.46, 9.47], [-4.96, -2.38, 9.94], [-3.54, -0.37, 10.47], [-3.54, -1.32, 10.79], [-4.96, -3.05, 11.81], [-4.96, -3.99, 12.15], [-3.54, -1.98, 12.65], [-4.96, -0.9, 13.16], [-3.54, -3.08, 14.14], [-4.96, -4.16, 14.65], [-3.54, -1.81, 15.15], [-3.54, -0.87, 15.49], [-4.96, -3.49, 16.5], [-4.96, -2.55, 16.84], [-3.54, -0.2, 17.34], [-4.96, -1.28, 17.85], [-3.54, -3.46, 18.83], [-4.96, -2.38, 19.34], [-3.54, -0.37, 19.84], [-3.54, -1.31, 20.18], [-4.97, -3.06, 21.18], [-4.96, -4.0, 21.5], [-3.54, -1.98, 22.03], [-4.96, -0.92, 22.52], [-3.54, -3.07, 23.48], [-4.93, -4.19, 23.98], [-3.58, -1.64, 24.81], [-3.59, -0.68, 25.0], [-4.96, 0.56, 7.02], [-4.96, 1.53, 6.99], [-6.38, -4.55, 8.03], [-4.96, 3.04, 8.44], [-3.54, 0.9, 9.47], [-4.96, 1.98, 9.94], [-6.38, -4.73, 10.47], [-6.38, -5.68, 10.79], [-4.96, 1.31, 11.81], [-4.96, 0.37, 12.15], [-3.54, 2.38, 12.65], [-4.96, 3.46, 13.16], [-3.54, 1.28, 14.14], [-4.96, 0.2, 14.65], [-3.54, 2.55, 15.15], [-6.38, -5.23, 15.49], [-4.96, 0.87, 16.5], [-4.96, 1.81, 16.84], [-6.38, -4.56, 17.34], [-4.96, 3.08, 17.85], [-3.54, 0.9, 18.83], [-4.96, 1.98, 19.34], [-6.38, -4.73, 19.84], [-6.38, -5.67, 20.18], [-4.96, 1.31, 21.2], [-4.96, 0.37, 21.51], [-3.55, 2.37, 22.07], [-4.96, 3.42, 22.59], [-3.56, 1.28, 23.57], [-5.0, 0.14, 23.99], [-6.32, -6.0, 24.82], [-6.31, -5.03, 24.97], [-2.12, -3.8, 7.02], [-2.12, -2.83, 6.99], [-0.71, -0.19, 8.03], [-2.13, -1.32, 8.44], [-6.38, 0.9, 9.47], [-2.13, -2.38, 9.94], [-0.71, -0.37, 10.47], [-0.71, -1.32, 10.79], [-2.13, -3.05, 11.81], [-2.13, -3.99, 12.15], [-0.71, -1.98, 12.65], [-2.13, -0.9, 13.16], [-6.38, 1.28, 14.14], [-2.13, -4.16, 14.65], [-0.71, -1.81, 15.15], [-0.71, -0.87, 15.49], [-2.13, -3.49, 16.5], [-2.13, -2.55, 16.84], [-0.71, -0.2, 17.34], [-2.13, -1.28, 17.85], [-6.38, 0.9, 18.83], [-2.13, -2.38, 19.34], [-0.71, -0.37, 19.84], [-0.71, -1.31, 20.18], [-2.12, -3.05, 21.19], [-2.13, -4.0, 21.49], [-0.71, -2.0, 22.09], [-2.13, -0.92, 22.56], [-6.38, 1.26, 23.56], [-2.12, -4.2, 23.95], [-1.03, -1.07, 25.78], [-0.79, -0.36, 25.12], [-2.12, 0.56, 7.02], [-2.12, 1.53, 6.99], [-3.54, -4.55, 8.03], [-4.96, -5.68, 8.44], [-3.54, -7.82, 9.47], [-4.96, -6.74, 9.94], [-3.54, -4.73, 10.47], [-3.54, -5.68, 10.79], [-2.13, 1.31, 11.81], [-2.13, 0.37, 12.15], [-3.54, -6.34, 12.65], [-4.96, -5.26, 13.16], [-3.54, -7.44, 14.14], [-2.13, 0.2, 14.65], [-3.54, -6.17, 15.15], [-3.54, -5.23, 15.49], [-2.13, 0.87, 16.5], [-4.96, -6.91, 16.84], [-3.54, -4.56, 17.34], [-4.96, -5.64, 17.85], [-3.54, -7.82, 18.83], [-4.96, -6.74, 19.34], [-3.54, -4.73, 19.84], [-3.54, -5.67, 20.18], [-2.14, 1.31, 21.19], [-2.12, 0.36, 21.5], [-3.54, -6.35, 22.04], [-4.96, -5.28, 22.54], [-3.53, -7.47, 23.46], [-2.14, 0.21, 23.97], [-3.39, -5.41, 25.81], [-3.49, -4.79, 25.02], [-7.79, -3.8, 7.02], [-7.79, -2.83, 6.99], [-6.38, -0.19, 8.03], [-2.13, -5.68, 8.44], [-6.38, -3.46, 9.47], [-7.79, -2.38, 9.94], [-6.38, -0.37, 10.47], [-6.38, -1.32, 10.79], [-7.79, -3.05, 11.81], [-7.79, -3.99, 12.15], [-6.38, -1.98, 12.65], [-2.13, -5.26, 13.16], [-6.38, -3.08, 14.14], [-7.79, -4.16, 14.65], [-6.38, -1.81, 15.15], [-6.38, -0.87, 15.49], [-7.79, -3.49, 16.5], [-7.79, -2.55, 16.84], [-6.38, -0.2, 17.34], [-2.13, -5.64, 17.85], [-6.38, -3.46, 18.83], [-7.79, -2.38, 19.34], [-6.38, -0.37, 19.84], [-6.38, -1.31, 20.18], [-7.78, -3.06, 21.18], [-7.8, -4.0, 21.5], [-6.38, -2.0, 22.03], [-2.13, -5.28, 22.5], [-6.38, -3.08, 23.56], [-7.81, -4.18, 24.02], [-6.41, -1.73, 24.54], [-6.41, -0.79, 24.86], [-7.43, -4.31, 38.86], [-6.72, -2.13, 39.07], [-5.31, -5.04, 36.67], [-7.43, -4.32, 36.7], [-7.43, -4.32, 34.38], [-5.31, 2.22, 34.38], [-5.31, -5.04, 32.08], [-7.43, -4.32, 32.08], [-7.42, -4.3, 29.83], [-5.31, -5.04, 29.76], [-5.37, -5.04, 27.56], [-7.44, -4.3, 27.54], [-6.02, 0.04, 38.86], [-5.31, 2.22, 39.07], [-3.89, -0.68, 36.67], [-6.01, 0.04, 36.7], [-6.02, 0.04, 34.38], [-6.72, -2.14, 34.38], [-3.89, -0.68, 32.08], [-6.02, 0.04, 32.08], [-6.0, 0.03, 29.83], [-3.89, -0.68, 29.77], [-3.87, -0.67, 27.53], [-6.01, 0.06, 27.54], [-1.76, -1.41, 38.86], [-1.05, 0.77, 39.07], [-5.31, 2.22, 36.67], [-1.76, -1.41, 36.7], [-1.76, -1.41, 34.38], [-2.47, -3.59, 34.38], [-5.31, 2.22, 32.08], [-1.76, -1.41, 32.08], [-1.78, -1.4, 29.81], [-5.31, 2.22, 29.78], [-5.29, 2.19, 27.65], [-1.74, -1.43, 27.44], [-3.18, 1.5, 38.86], [-5.31, -5.04, 39.07], [-1.06, 0.77, 36.67], [-3.18, 1.5, 36.7], [-3.18, 1.5, 34.38], [-3.89, -0.68, 34.38], [-1.06, 0.77, 32.08], [-3.18, 1.5, 32.08], [-3.17, 1.49, 29.8], [-1.04, 0.77, 29.77], [-1.04, 0.76, 27.58], [-3.17, 1.5, 27.39], [-3.18, -5.77, 38.86], [-2.47, -3.59, 39.07], [-6.73, -2.14, 36.67], [-3.18, -5.77, 36.7], [-3.18, -5.77, 34.38], [-1.06, 0.77, 34.38], [-6.72, -2.14, 32.08], [-3.18, -5.77, 32.08], [-3.2, -5.78, 29.81], [-6.73, -2.13, 29.76], [-6.69, -2.09, 27.58], [-3.18, -5.78, 27.44], [-4.6, -2.86, 38.86], [-3.89, -0.68, 39.07], [-2.47, -3.59, 36.67], [-4.6, -2.86, 36.7], [-4.6, -2.86, 34.38], [-5.31, -5.04, 34.38], [-2.47, -3.59, 32.08], [-4.6, -2.86, 32.08], [-4.6, -2.86, 29.8], [-2.46, -3.59, 29.77], [-2.49, -3.59, 27.61], [-4.61, -2.86, 27.4]], "largest_force_eV_per_A": 0.033}, "notes_on_the_results": {"warnings": ["The joined cell has rearranged, moving an atom of H in AlO₂H by 1.5 Å, and another search could end elsewhere."]}, "run_times": ["structure search with the learned potential PET-MAD and D3 (232 atoms): 800 s on 16 vCPUs (AMD EPYC).", "r²SCAN+rVV10 potentials and edges of a bulk crystal in our DFT code (16 atoms): 8 s on 16 vCPUs (AMD EPYC).", "HSE06 band edges of a bulk crystal in our DFT code (16 atoms): 5 s on 16 vCPUs (AMD EPYC).", "r²SCAN+rVV10 relaxation of a slab in our DFT code, 3 runs (72 to 232 atoms): 124 to 673 s each on 16 vCPUs (AMD EPYC, Intel Xeon).", "r²SCAN+rVV10 single point of a slab in our DFT code, 3 runs (72 to 232 atoms): 58 to 338 s each on 16 vCPUs (AMD EPYC, Intel Xeon)."]}